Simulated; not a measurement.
{"formula": "YMn5Al7", "space_group": "Cm", "property": "Bader charges", "method": {"name": "r²SCAN, with Bader's analysis of the density", "program": "our DFT code", "known_error": "In our tests on over 100 crystals, our DFT code's and VASP's mean charges of an element differed by 0.01 e in the median, and by about 0.3 e at most, in perchlorates, where our DFT code's match a calculation with all the electrons."}, "notes": ["Sites are numbered by element in the order of the structure's list, and are given only where an element's atoms differ by 0.05 e or more.", "A Bader charge is not an oxidation state: in a salt it's usually smaller, and in an alloy it also counts how the atoms share the space.", "Our own script averages the atoms' charges, and gives any maximum of the density on a bond between two like atoms of a non-metal or metalloid to those atoms.", "Electrons between the atoms, as in an electride, count as an atom's unless the density has a maximum there.", "The remaining notes are on the crystal's structure and ground state.", "A non-collinear magnetic order, of which none was calculated, may be lower.", "r²SCAN can give a metal moments that are too large, or that the real one lacks, and can choose the wrong order.", "r²SCAN's large moments on Mn made several metals' volumes over 5% too large in our tests."], "values": {"mean_charges_e": {"Y": 1.59, "Mn": -0.73, "Al": 0.29}, "charges_of_unlike_sites_e": {"Mn1": -0.32, "Mn2": -0.75, "Mn3": -0.9, "Al1": 0.43, "Al2": 0.14, "Al3": 0.26, "Al4": 0.31, "Al5": 0.3}, "mean_basin_volumes_Å3": {"Y": 15.6, "Mn": 17.1, "Al": 14.6}}, "structure": {"cell": {"a": 10.245, "b": 8.85, "c": 5.179, "beta": 120.2}, "sites": [["Y", "2a", 0, 0, 0], ["Mn", "2a", 0.2275, 0, 0.7201], ["Mn", "4b", 0.246, 0.2467, 0.5033], ["Mn", "4b", 0.2505, 0.2553, 0.0024], ["Al", "2a", 0.3363, 0, 0.3089], ["Al", "2a", 0.6498, 0, 0.6535], ["Al", "2a", 0.7701, 0, 0.2767], ["Al", "4b", 0.4963, 0.1542, 0.003], ["Al", "4b", 0.498, 0.2814, 0.5115]], "relaxed_in": "r²SCAN", "starting_structure": "a guess, made by putting other elements into a structure that a learned potential had relaxed, and scaling its cell"}, "ground_state": {"method": "r²SCAN", "program": "our DFT code", "energy_above_hull_meV_per_atom": 60, "magnetic_order": "antiferromagnetic"}, "notes_on_the_results": {"notes": ["The remaining notes are on the crystal's structure and ground state.", "The crystal's relaxation began in space group Imm2 with 13 atoms in the primitive cell, and didn't keep that symmetry."]}, "run_times": {"this_property": ["Our DFT code, r²SCAN single point with Bader charges (26 atoms, 288 k-points, spin-polarised): 4.2 min on 16 vCPUs (AMD EPYC)."]}}